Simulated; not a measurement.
{"material": "P6₃mc AlN(10-10) on R-3c AlF₃(01-12)", "family": "junctions of semiconductors and insulators", "design": {"substrate": "AlF3", "film": "AlN", "fit": 1}, "method": "One abrupt interface between two stoichiometric slabs in vacuum, at 0 K, with the film strained to the substrate. Indices are on the axes of each space group's standard setting. Each crystal was relaxed beforehand in r²SCAN+rVV10 in VASP. The learned potential PET-MAD ranked its faces and endings, and with D3 chose the arrangement, and but for magnetic metals and some other magnets set the film's thinning and inner displacements and each slab's far face, which DFT holds as they are. r²SCAN+rVV10 in our DFT code (PAW, 480 eV, dipole correction) relaxed up to 6 Å on each side of the interface, and the same atoms of each slab alone, for up to three pairs of endings. The values are those of the pair with the highest work of separation less the cost of its two cuts, which is the potential's less what the bare slabs gain in DFT. Band edges are those of the unstrained bulk crystals in HSE06, plus any spin–orbit shift from r²SCAN in VASP, lined up by the atoms' potentials in each slab's middle, and followed to the interface along any field there.", "check_against_measurements": {"summary": "The valence offsets were compared with published measurements on 103 pairs, whatever face was measured, and the conduction offsets on 40, many of them derived from measured gaps. They were 0.91 and 0.93 eV off (root mean square). Half of the valence offsets were within 0.38 eV, but 19 missed by over 1 eV, and the worst by 3.9 eV. Sorted afterwards, those with a face that is said to be made neutral by a partly filled plane, or with a warning of a field, did no better than predicting no change, and those with a gap of over 6 eV were about 1.2 eV off. The work and the dipole are unchecked. About a fifth of the library was added after this comparison: most of its magnets, ordered alloys and semimetals, every crystal of over 24 atoms, and those with Pr, Nd or a noble gas.", "properties": {"valence offset": {"bar": "missed, with a mean error in a change of 0.92 eV, against a bar of 0.35 and 1.76 for predicting no change", "least_change_taken_as_resolved": "0.95 eV"}, "conduction offset": {"bar": "missed, with a mean error in a change of 0.70 eV, against a bar of 0.35 and 1.42 for predicting no change", "least_change_taken_as_resolved": "0.95 eV"}}}, "known_limit": "Our DFT code often warns that a k-mesh, which is shifted off Γ, lacks the crystal's symmetry. For 107 bulk crystals with that warning, the HSE06 gaps were within 0.1 eV of VASP's. Its effect on the slabs is untested.", "warnings": ["Nothing tests how far the two crystals would react in time, or whether this interface could be grown. Other faces, endings or oxygen contents can give very different values."], "caution": "Some of these results are doubtful; see the notes after them.", "substrate": {"formula": "AlF3", "space_group": "R-3c", "lattice_lengths_A": [4.795, 4.795, 12.48], "face": "(01-12)", "cells_in_the_ending": 1, "outer_planes_before_relaxing": "F, F₂ at 1.4 Å, Al₂ at 1.7 Å, F₂ at 2.1 Å (the cut goes through a plane of F₂, and leaves it partly filled, with F)", "on_the_relaxed_bare_face": "each element's outermost atom lies at a depth of 0.0 Å for F and 1.6 Å for Al", "hse06_gap_eV": 10.75, "r2scan_rvv10_gap_without_spin_orbit_coupling_eV": 9.22, "spin_orbit_coupling_included": false, "bare_ionisation_energy_eV": 13.57, "bare_electron_affinity_eV": 2.82}, "film": {"formula": "AlN", "space_group": "P6_3mc", "lattice_lengths_A": [3.102, 3.102, 4.972], "face": "(10-10)", "cells_in_the_ending": 1, "outer_planes_before_relaxing": "AlN, AlN at 0.9 Å, AlN at 2.7 Å", "on_the_relaxed_bare_face": "each element's outermost atom lies at a depth of 0.0 Å for N and 0.2 Å for Al", "note": "The lattice lengths are the unstrained crystal's, and the bare levels the strained film's.", "hse06_gap_eV": 5.64, "r2scan_rvv10_gap_without_spin_orbit_coupling_eV": 4.88, "spin_orbit_coupling_included": false, "bare_ionisation_energy_eV": 6.88, "bare_electron_affinity_eV": 1.24}, "fit": "3 cells of AlN(10-10) on 2 of AlF₃(01-12), with [0001] along [01-1-1], in 47.9 Å² and 180 atoms; the film is strained by +3.1% and +0.5% in the plane and −1.1% along its normal", "values": {"valence_offset_eV": 4.26, "conduction_offset_eV": -0.84, "work_of_separation_J_per_m2": 1.31, "shortest_distance_across_A": 1.74, "interface_dipole_eV": -2.42, "alignment": "straddling (type I), with the lower conduction edge in AlN and the higher valence edge in AlN"}, "standard_errors": {}, "definitions": {"valence_offset_eV": "The film's valence edge less the substrate's.", "conduction_offset_eV": "The film's conduction edge less the substrate's.", "work_of_separation_J_per_m2": "The energy to part the interface into two relaxed slabs, with the film still strained.", "shortest_distance_across_A": "The shortest distance between an atom of the substrate and one of the film.", "interface_dipole_eV": "How far joining raises the film's levels against the substrate's, from where a common vacuum level puts them."}, "search": ["the learned potential PET-MAD, with D3's dispersion, relaxed 32 placings, and has a work of separation of 1.39 J/m² for this one", "AlF₃ ends, before relaxing and in one cell of its face, in F, F₂ at 1.4 Å, Al₂ at 1.7 Å, F₂ at 2.1 Å (the cut goes through a plane of F₂, and leaves it partly filled, with F)", "AlN ends, before relaxing and in one cell of its face, in AlN, AlN at 0.9 Å, AlN at 2.7 Å"], "other_endings": [], "bonding": "shortest distance across 1.74 Å (Al–F, the film's atom first); contacts within 1.17 times their covalent radii and 0.7 Å of both atoms' shortest: Al–F 4.2 per nm² at 1.74–1.77 Å, N–Al 2.1 per nm² at 1.96 Å", "structure": {"cell_A": [[0.0, 4.997, 0.0], [-9.59, 0.0, 0.0], [0.0, 0.0, 51.84]], "symbols": "F F F Al Al F F F F F F Al Al F F F F F F Al Al F F F F F F Al Al F F F F F F Al Al F F F F F F Al Al F F F F F F Al Al F F F F F F Al Al F F F F F F Al Al F F F F F F Al Al F F F F F F Al Al F F F F F F Al Al F F F Al N Al N Al N Al N Al N Al N Al N Al N Al N Al N Al N Al N Al N Al N Al N Al N Al N Al N Al N Al N Al N Al N Al N Al N Al N Al N Al N Al N Al N Al N Al N Al N Al N Al N Al N Al N Al N Al N Al N Al N Al N Al N", "substrate_atoms": 96, "positions_from_the_learned_potential_A": [[-0.48, 1.12, 6.5], [-3.28, 2.05, 7.88], [-3.69, 4.5, 7.83], [-9.56, 0.99, 8.09], [-2.4, 3.46, 8.43], [-1.37, 4.88, 8.55], [-0.94, 2.48, 8.6], [-2.94, 3.39, 10.08], [-4.33, 0.88, 9.94], [-0.96, 4.3, 11.38], [-1.44, 1.81, 11.38], [-2.39, 3.29, 11.78], [-9.58, 0.79, 11.7], [-3.84, 2.27, 12.1], [-3.35, 4.77, 12.1], [-0.48, 0.69, 13.48], [-1.91, 3.19, 13.48], [-3.35, 1.61, 14.85], [-3.84, 4.11, 14.85], [-0.0, 0.59, 15.2], [-2.4, 3.09, 15.2], [-1.44, 4.57, 15.55], [-0.96, 2.07, 15.55], [-2.88, 2.99, 16.93], [-4.31, 0.49, 16.93], [-0.96, 3.91, 18.31], [-1.44, 1.41, 18.31], [-2.4, 2.89, 18.66], [-0.0, 0.4, 18.66], [-3.84, 1.88, 19.01], [-3.35, 4.38, 19.01], [-0.48, 0.3, 20.39], [-1.91, 2.8, 20.39], [-3.36, 1.23, 21.77], [-3.85, 3.68, 21.78], [-0.0, 0.19, 22.22], [-2.38, 2.7, 22.1], [-1.49, 4.2, 22.47], [-0.95, 1.7, 22.47], [-2.74, 2.58, 23.92], [-4.24, 0.1, 23.75], [-1.03, 3.59, 25.83], [-1.4, 1.06, 25.74], [-2.49, 2.51, 25.66], [-4.86, 0.02, 25.35], [-4.01, 1.48, 25.8], [-3.55, 4.0, 25.9], [-2.57, 2.39, 27.38], [-5.28, 1.12, 6.5], [-8.07, 2.05, 7.88], [-8.48, 4.5, 7.83], [-4.76, 0.99, 8.09], [-7.2, 3.46, 8.43], [-6.16, 4.88, 8.55], [-5.74, 2.48, 8.6], [-7.74, 3.39, 10.08], [-9.12, 0.88, 9.94], [-5.76, 4.3, 11.38], [-6.24, 1.81, 11.38], [-7.19, 3.29, 11.78], [-4.79, 0.79, 11.7], [-8.63, 2.27, 12.1], [-8.15, 4.77, 12.1], [-5.28, 0.69, 13.48], [-6.71, 3.19, 13.48], [-8.15, 1.61, 14.85], [-8.63, 4.11, 14.85], [-4.8, 0.59, 15.2], [-7.19, 3.09, 15.2], [-6.24, 4.57, 15.55], [-5.75, 2.07, 15.55], [-7.68, 2.99, 16.93], [-9.11, 0.49, 16.93], [-5.75, 3.91, 18.31], [-6.24, 1.41, 18.31], [-7.19, 2.89, 18.66], [-4.8, 0.4, 18.66], [-8.63, 1.88, 19.01], [-8.15, 4.38, 19.01], [-5.28, 0.3, 20.39], [-6.71, 2.8, 20.39], [-8.14, 1.19, 21.81], [-8.65, 3.7, 21.8], [-4.8, 0.19, 22.06], [-7.22, 2.69, 22.11], [-6.24, 4.17, 22.48], [-5.76, 1.67, 22.5], [-7.75, 2.59, 23.88], [-9.23, 0.1, 23.96], [-5.83, 3.57, 25.1], [-6.33, 0.96, 25.18], [-7.22, 2.51, 25.55], [-0.01, 0.03, 26.35], [-8.58, 1.5, 26.2], [-8.16, 3.96, 26.09], [-6.38, 2.44, 27.13], [-7.88, 0.69, 45.17], [-7.88, 2.45, 45.34], [-6.28, 3.03, 44.63], [-6.28, 4.95, 44.59], [-6.28, 0.58, 42.73], [-6.28, 2.48, 42.75], [-4.68, 3.05, 41.91], [-4.68, 4.97, 41.92], [-7.88, 0.57, 40.12], [-7.88, 2.48, 40.1], [-6.28, 3.06, 39.24], [-6.28, 4.97, 39.26], [-6.28, 0.57, 37.46], [-6.28, 2.48, 37.45], [-4.68, 3.06, 36.59], [-4.68, 4.97, 36.6], [-7.88, 0.57, 34.8], [-7.88, 2.48, 34.79], [-6.28, 3.06, 33.93], [-6.28, 4.97, 33.94], [-6.29, 0.55, 32.12], [-6.29, 2.47, 32.13], [-4.69, 3.07, 31.3], [-4.69, 4.96, 31.32], [-7.85, 0.55, 29.34], [-7.91, 2.46, 29.46], [-6.26, 3.13, 28.75], [-6.26, 4.93, 28.67], [-1.48, 0.69, 45.17], [-1.48, 2.45, 45.34], [-9.47, 3.03, 44.63], [-9.48, 4.95, 44.59], [-9.48, 0.58, 42.73], [-9.48, 2.48, 42.75], [-7.88, 3.05, 41.91], [-7.88, 4.97, 41.92], [-1.48, 0.57, 40.12], [-1.48, 2.48, 40.1], [-9.47, 3.06, 39.24], [-9.47, 4.97, 39.26], [-9.47, 0.57, 37.46], [-9.47, 2.48, 37.45], [-7.88, 3.06, 36.59], [-7.88, 4.97, 36.6], [-1.48, 0.57, 34.8], [-1.48, 2.48, 34.79], [-9.47, 3.06, 33.93], [-9.47, 4.97, 33.94], [-9.46, 0.56, 32.14], [-9.45, 2.47, 32.16], [-7.87, 3.06, 31.3], [-7.91, 4.97, 31.21], [-1.52, 0.56, 29.43], [-1.43, 2.45, 29.59], [-9.49, 3.17, 28.91], [-9.54, 4.93, 28.35], [-4.68, 0.69, 45.17], [-4.68, 2.45, 45.34], [-3.08, 3.03, 44.63], [-3.08, 4.95, 44.59], [-3.08, 0.58, 42.73], [-3.08, 2.48, 42.75], [-1.48, 3.05, 41.91], [-1.48, 4.97, 41.92], [-4.68, 0.57, 40.12], [-4.68, 2.48, 40.1], [-3.08, 3.06, 39.24], [-3.08, 4.97, 39.26], [-3.08, 0.57, 37.46], [-3.08, 2.48, 37.45], [-1.48, 3.06, 36.59], [-1.48, 4.97, 36.6], [-4.68, 0.57, 34.8], [-4.68, 2.48, 34.79], [-3.08, 3.06, 33.93], [-3.08, 4.97, 33.94], [-3.08, 0.55, 32.12], [-3.08, 2.47, 32.14], [-1.47, 3.07, 31.36], [-1.44, 4.97, 31.28], [-4.69, 0.53, 29.45], [-4.69, 2.45, 29.5], [-3.06, 3.14, 28.87], [-3.09, 4.93, 28.79]], "relaxed_positions_A": [[-0.48, 1.12, 6.5], [-3.28, 2.05, 7.88], [-3.69, 4.5, 7.83], [-9.56, 0.99, 8.09], [-2.4, 3.46, 8.43], [-1.37, 4.88, 8.55], [-0.94, 2.48, 8.6], [-2.94, 3.39, 10.08], [-4.33, 0.88, 9.94], [-0.96, 4.3, 11.38], [-1.44, 1.81, 11.38], [-2.39, 3.29, 11.78], [-9.58, 0.79, 11.7], [-3.84, 2.27, 12.1], [-3.35, 4.77, 12.1], [-0.48, 0.69, 13.48], [-1.91, 3.19, 13.48], [-3.35, 1.61, 14.85], [-3.84, 4.11, 14.85], [0.0, 0.59, 15.2], [-2.4, 3.09, 15.2], [-1.44, 4.57, 15.55], [-0.96, 2.07, 15.55], [-2.88, 2.99, 16.93], [-4.31, 0.49, 16.93], [-0.96, 3.91, 18.31], [-1.44, 1.41, 18.31], [-2.4, 2.89, 18.66], [0.0, 0.4, 18.66], [-3.84, 1.88, 19.01], [-3.35, 4.38, 19.01], [-0.48, 0.3, 20.39], [-1.91, 2.8, 20.39], [-3.36, 1.23, 21.78], [-3.84, 3.69, 21.78], [0.01, 0.19, 22.22], [-2.37, 2.7, 22.11], [-1.48, 4.21, 22.46], [-0.94, 1.71, 22.45], [-2.7, 2.59, 23.93], [-4.27, 0.1, 23.75], [-1.05, 3.62, 25.87], [-1.39, 1.07, 25.77], [-2.49, 2.52, 25.68], [-4.87, 0.02, 25.36], [-4.0, 1.47, 25.78], [-3.57, 3.99, 25.89], [-2.61, 2.41, 27.4], [-5.28, 1.12, 6.5], [-8.07, 2.05, 7.88], [-8.48, 4.5, 7.83], [-4.76, 0.99, 8.09], [-7.2, 3.46, 8.43], [-6.16, 4.88, 8.55], [-5.74, 2.48, 8.6], [-7.74, 3.39, 10.08], [-9.12, 0.88, 9.94], [-5.76, 4.3, 11.38], [-6.24, 1.81, 11.38], [-7.19, 3.29, 11.78], [-4.79, 0.79, 11.7], [-8.63, 2.27, 12.1], [-8.15, 4.77, 12.1], [-5.28, 0.69, 13.48], [-6.71, 3.19, 13.48], [-8.15, 1.61, 14.85], [-8.63, 4.11, 14.85], [-4.8, 0.59, 15.2], [-7.19, 3.09, 15.2], [-6.24, 4.57, 15.55], [-5.75, 2.07, 15.55], [-7.68, 2.99, 16.93], [-9.11, 0.49, 16.93], [-5.75, 3.91, 18.31], [-6.24, 1.41, 18.31], [-7.19, 2.89, 18.66], [-4.8, 0.4, 18.66], [-8.63, 1.88, 19.01], [-8.15, 4.38, 19.01], [-5.28, 0.3, 20.39], [-6.71, 2.8, 20.39], [-8.13, 1.2, 21.78], [-8.64, 3.7, 21.78], [-4.8, 0.19, 22.06], [-7.22, 2.69, 22.12], [-6.24, 4.17, 22.47], [-5.77, 1.67, 22.49], [-7.75, 2.59, 23.88], [-9.19, 0.11, 23.91], [-5.85, 3.58, 25.11], [-6.33, 0.98, 25.19], [-7.24, 2.52, 25.57], [-0.02, 0.04, 26.44], [-8.58, 1.5, 26.22], [-8.19, 3.97, 26.08], [-6.4, 2.46, 27.15], [-7.88, 0.68, 45.22], [-7.88, 2.44, 45.38], [-6.28, 3.02, 44.68], [-6.28, 4.94, 44.64], [-6.28, 0.57, 42.78], [-6.28, 2.47, 42.8], [-4.68, 3.04, 41.96], [-4.68, 4.96, 41.97], [-7.88, 0.56, 40.16], [-7.88, 2.47, 40.15], [-6.28, 3.06, 39.29], [-6.28, 4.97, 39.3], [-6.28, 0.56, 37.51], [-6.28, 2.47, 37.49], [-4.68, 3.06, 36.63], [-4.68, 4.97, 36.65], [-7.88, 0.56, 34.85], [-7.88, 2.47, 34.84], [-6.28, 3.06, 33.98], [-6.28, 4.97, 33.99], [-6.29, 0.55, 32.17], [-6.29, 2.47, 32.18], [-4.69, 3.06, 31.34], [-4.7, 4.96, 31.36], [-7.84, 0.55, 29.39], [-7.9, 2.46, 29.5], [-6.26, 3.13, 28.78], [-6.26, 4.93, 28.7], [-1.49, 0.68, 45.22], [-1.48, 2.44, 45.38], [-9.48, 3.02, 44.68], [-9.48, 4.94, 44.64], [-9.48, 0.57, 42.78], [-9.48, 2.47, 42.8], [-7.88, 3.04, 41.96], [-7.88, 4.96, 41.97], [-1.48, 0.56, 40.16], [-1.48, 2.47, 40.15], [-9.48, 3.06, 39.29], [-9.48, 4.97, 39.3], [-9.48, 0.56, 37.51], [-9.48, 2.47, 37.49], [-7.88, 3.06, 36.63], [-7.88, 4.97, 36.65], [-1.48, 0.56, 34.85], [-1.48, 2.47, 34.84], [-9.48, 3.06, 33.98], [-9.48, 4.97, 33.99], [-9.47, 0.56, 32.18], [-9.46, 2.46, 32.2], [-7.87, 3.06, 31.34], [-7.91, 4.97, 31.26], [-1.53, 0.55, 29.48], [-1.43, 2.45, 29.62], [-9.49, 3.17, 28.96], [-9.54, 4.93, 28.4], [-4.68, 0.68, 45.22], [-4.68, 2.44, 45.38], [-3.08, 3.02, 44.68], [-3.08, 4.94, 44.64], [-3.08, 0.57, 42.78], [-3.08, 2.47, 42.8], [-1.48, 3.04, 41.96], [-1.48, 4.96, 41.97], [-4.68, 0.56, 40.16], [-4.68, 2.47, 40.15], [-3.08, 3.06, 39.29], [-3.08, 4.97, 39.3], [-3.08, 0.56, 37.51], [-3.08, 2.47, 37.49], [-1.48, 3.06, 36.63], [-1.48, 4.97, 36.65], [-4.68, 0.56, 34.85], [-4.68, 2.47, 34.84], [-3.08, 3.06, 33.98], [-3.08, 4.97, 33.99], [-3.09, 0.55, 32.17], [-3.08, 2.46, 32.18], [-1.47, 3.06, 31.4], [-1.45, 4.96, 31.33], [-4.69, 0.53, 29.48], [-4.69, 2.44, 29.54], [-3.07, 3.14, 28.91], [-3.09, 4.93, 28.82]], "largest_force_eV_per_A": 0.074}, "notes_on_the_results": {"warnings": ["AlF₃'s bare levels, and so the dipole, are those of its partly filled plane, and may be far from a real surface's. So may the line-up, where the crystals hardly bond."]}, "run_times": ["structure search with the learned potential PET-MAD and D3 (180 atoms): 645 s on 16 vCPUs (AMD EPYC).", "r²SCAN+rVV10 potentials and edges of a bulk crystal in our DFT code, 2 runs (4 to 8 atoms): 4 to 9 s each on 16 vCPUs (AMD EPYC).", "HSE06 band edges of a bulk crystal in our DFT code, 2 runs (4 to 8 atoms): 8 to 10 s each on 16 vCPUs (Intel Xeon).", "r²SCAN+rVV10 relaxation of a slab in our DFT code, 3 runs (84 to 180 atoms): 45 to 389 s each on 16 vCPUs (AMD EPYC).", "r²SCAN+rVV10 single point of a slab in our DFT code, 3 runs (84 to 180 atoms): 14 to 64 s each on 16 vCPUs (AMD EPYC)."]}